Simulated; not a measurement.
{"property": "segregation of a dopant, solute or vacancy to a planar fault", "host": "W", "host_structure": "bcc", "fault": "coherent twin boundary on (1 1 2)", "guest": "Pb on a site of W", "series": ["Guests on sites of W at the coherent twin boundary on (1 1 2) in bcc W"], "definition": "A segregation energy is that of the cell with the guest at a site, less that with it at the reference, 9.1 Å from the fault's middle. A negative one means that the fault binds the guest. The crystal is mirrored across the boundary.", "method": "r²SCAN, with plane waves and PAW, in a fixed periodic cell of 168 sites, in which the faults lie 18 Å apart and the guest 9.0 Å from its images. The learned potential PET-MAD, which knows no charge, relaxed 15 starts, with the guest or its neighbours pushed off each site. r²SCAN relaxed every atom, from each ideal site, keeping each start's symmetry, with each grain's centre held sideways, and also the joint centre of the two twin planes. The plane waves faded out smoothly about a cutoff of 330 eV, with Gaussian smearing of 0.2 eV, and energies are taken to zero width. It was relaxed on 4×4×1 k-points, and its energy is on 7×7×2. The DFT code's search for lower electronic states ran on each final structure, on the coarser mesh, and included magnetic ones. PBEsol and RPBE repeated the main sites as single points on r²SCAN's structures, at 330 and 330 eV. The structures were scaled by 0.995 for PBEsol and 1.009 for RPBE, which brings the pure host to that functional's own volume. There is no spin–orbit coupling, and no vibration or temperature. Neighbours are listed out to 3.35 Å, or to 1.22 times the nearest one's distance if that is more.", "known_errors": "These segregation energies haven't been checked against measurements. Wider or longer cells, or denser k-meshes, moved the energies of ten substitutional solutes in nonmagnetic elemental metals by 0.005 eV (5%) on average, and at most by 0.02. Larger cells weren't tried in compounds. A search with three times the starts and no symmetry changed one of 13 cases drawn at random, none of them an interstitial, by over 0.01 eV. That was Ni in TiN, by 0.06, which can leave its site in several directions. A metal's expansion is an estimate, corrected by the finer mesh's stress and a guessed stiffness, and can differ by 0.05 Å from its relaxed structure's.", "segregation_energy_on_the_site_nearest_the_fault's_middle_eV": {"r2SCAN": -0.357, "PBEsol": -0.336, "RPBE": -0.333}, "agreement": "The methods agree on the sign. They span 0.024, or 7% of their mean size.", "lowest_site_near_the_fault": {"height_ang": -1.37, "segregation_energy_eV": {"r2SCAN": -0.571, "PBEsol": -0.521, "RPBE": -0.521}}, "sites": [{"height_ang": 0.0, "segregation_energy_eV": {"r2SCAN": -0.357, "PBEsol": -0.336, "RPBE": -0.333}, "r2SCAN": {"without_the_guest": {"neighbours_ang": "2 W at 2.744, 6 W at 2.787, 4 W at 3.190, 2 W at 3.215", "bader_charge_e": 0.02}, "neighbours_ang": "1 W at 2.831, 2 W at 2.838, 4 W at 2.867, 1 W at 2.882, 4 W at 3.164, 2 W at 3.271", "move_off_the_site_ang": 0.05, "bader_charge_e": -0.25, "segregation_on_the_coarser_mesh_eV": -0.372}}, {"height_ang": -1.37, "segregation_energy_eV": {"r2SCAN": -0.571, "PBEsol": -0.521, "RPBE": -0.521}, "r2SCAN": {"without_the_guest": {"neighbours_ang": "1 W at 2.721, 2 W at 2.729, 3 W at 2.743, 2 W at 2.788, 1 W at 3.154, 2 W at 3.161, 2 W at 3.190", "bader_charge_e": -0.02}, "neighbours_ang": "1 W at 2.760, 2 W at 2.816, 2 W at 2.840, 3 W at 2.866, 1 W at 3.167, 4 W at 3.175", "move_off_the_site_ang": 0.05, "bader_charge_e": -0.28, "segregation_on_the_coarser_mesh_eV": -0.589}}, {"height_ang": -2.63, "segregation_energy_eV": {"r2SCAN": -0.014}, "r2SCAN": {"without_the_guest": {"neighbours_ang": "2 W at 2.729, 3 W at 2.743, 2 W at 2.752, 1 W at 2.785, 4 W at 3.163, 1 W at 3.172, 1 W at 3.215", "bader_charge_e": 0.0}, "neighbours_ang": "2 W at 2.815, 1 W at 2.824, 1 W at 2.830, 3 W at 2.842, 1 W at 2.847, 2 W at 3.139, 2 W at 3.169, 1 W at 3.195, 1 W at 3.244", "move_off_the_site_ang": 0.02, "bader_charge_e": -0.27, "segregation_on_the_coarser_mesh_eV": -0.03}}, {"height_ang": -7.81, "segregation_energy_eV": {"r2SCAN": 0.016}, "r2SCAN": {"without_the_guest": {"neighbours_ang": "7 W at 2.745, 1 W at 2.749, 6 W at 3.170", "bader_charge_e": 0.0}, "neighbours_ang": "6 W at 2.828, 2 W at 2.834, 4 W at 3.166, 2 W at 3.175", "move_off_the_site_ang": 0.0, "bader_charge_e": -0.26, "segregation_on_the_coarser_mesh_eV": 0.02}}, {"height_ang": -9.11, "role": "the reference", "stands_at_eV": 0.0, "r2SCAN": {"without_the_guest": {"neighbours_ang": "8 W at 2.745, 6 W at 3.169", "bader_charge_e": 0.0}, "neighbours_ang": "6 W at 2.828, 2 W at 2.832, 4 W at 3.165, 2 W at 3.174", "move_off_the_site_ang": 0.0, "bader_charge_e": -0.26}}], "relaxation_volume_at_the_reference_from_the_cell's_pressure_r2SCAN_ang3": 5.8, "clean_fault_r2SCAN": {"energy_mJ_per_m2": 827, "expansion_along_the_normal_ang": 0.09, "volume_for_each_site_ang3": 16.0}, "perfect_crystal_r2SCAN": {"space_group": "Im-3m (229)", "unstrained_cell_to_which_the_indices_refer": {"a_ang": 3.169, "b_ang": 3.169, "c_ang": 3.169, "alpha": 90.0, "beta": 90.0, "gamma": 90.0}, "bulk_modulus_at_fixed_shape_and_sites_GPa": 319}, "structures_r2SCAN": {"about": "The atoms are those nearest the guest, in Å from it, with z along the fault's normal.", "cell_ang": [[0.0, -8.963, 0.0], [8.233, 4.482, 0.0], [0.0, 0.0, 36.425]], "at_a_height_of_0.0_ang": ["Pb 0.000 0.000 0.000", "W -2.831 0.000 0.000", "W -0.854 0.000 -2.706", "W -0.854 0.000 2.706", "W 1.009 -2.287 -1.404", "W 1.009 -2.287 1.404", "W 1.009 2.287 -1.404", "W 1.009 2.287 1.404", "W 2.882 0.000 0.000", "W -1.768 2.237 -1.373", "W -1.768 2.237 1.373", "W -1.768 -2.237 -1.373", "W -1.768 -2.237 1.373", "W 1.897 0.000 -2.664", "W 1.897 0.000 2.664", "W -3.606 0.000 -2.649", "W -3.606 0.000 2.649", "W 0.046 4.482 0.000", "W 0.074 -2.249 -3.961", "W 0.074 -2.249 3.961", "W 0.074 2.249 -3.961", "W 0.074 2.249 3.961", "W 3.732 -2.234 -1.380", "W 3.732 -2.234 1.380", "W 3.732 2.234 -1.380", "W 3.732 2.234 1.380"], "at_the_reference": ["Pb 0.000 0.000 0.000", "W 2.825 0.000 -0.003", "W -2.825 0.000 0.003", "W -0.943 2.308 1.337", "W 0.943 2.308 -1.337", "W -0.943 -2.308 1.337", "W 0.943 -2.308 -1.337", "W -0.939 0.000 -2.672", "W 0.939 0.000 2.672", "W -1.829 2.234 -1.298", "W 1.829 2.234 1.298", "W -1.829 -2.234 -1.298", "W 1.829 -2.234 1.298", "W -1.825 0.000 2.597", "W 1.825 0.000 -2.597", "W 0.000 -4.482 0.000", "W -3.661 -2.242 1.309", "W 3.661 2.242 -1.309", "W -3.661 2.242 1.309", "W 3.661 -2.242 -1.309", "W 3.674 0.000 2.606", "W -3.674 0.000 -2.606", "W 0.003 2.249 3.909", "W -0.003 2.249 -3.909", "W 0.003 -2.249 3.909", "W -0.003 -2.249 -3.909"]}, "run_times": ["r²SCAN relaxation of the perfect crystal, in the DFT code (1 atoms): 11 s on 8 vCPUs (AMD EPYC).", "a search of a boundary's structures on the learned potential PET-MAD (28 atoms): 39 s on 16 vCPUs (Intel Xeon).", "r²SCAN relaxation of a fault, with single points of it and of the perfect crystal, in the DFT code (28 atoms): 978 s on 16 vCPUs (AMD EPYC).", "a search of a guest's sites and forms on the learned potential PET-MAD (168 atoms): 62 s on 16 vCPUs (AMD EPYC).", "r²SCAN runs of the wide cell without a guest, in the DFT code, 2 runs (168 atoms): 134 to 742 s each on 16 vCPUs (AMD EPYC, Intel Xeon).", "r²SCAN relaxation and single point of a guest at one site, in the DFT code, 5 runs (168 atoms): 1,139 to 2,006 s each on 32 vCPUs (AMD EPYC, Intel Xeon).", "PBEsol search for the perfect crystal's volume, in the DFT code (1 atoms): 5 s on 8 vCPUs (AMD EPYC).", "PBEsol single points on r²SCAN's structures, in the DFT code, 3 runs (168 atoms): 955 to 2,296 s each on 16 vCPUs (AMD EPYC, Intel Xeon, Intel Xeon 6975P-C).", "RPBE search for the perfect crystal's volume, in the DFT code (1 atoms): 5 s on 8 vCPUs (AMD EPYC).", "RPBE single points on r²SCAN's structures, in the DFT code, 3 runs (168 atoms): 971 to 2,653 s each on 16 vCPUs (AMD EPYC, AMD EPYC 9755, Intel Xeon 6975P-C)."]}